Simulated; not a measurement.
{"formula": "BaAuIn2Ga", "space_group": "I4mm", "property": "a calculation that gave no result", "of": {"calculation": "a search for hops in a learned potential", "settings": {"ion": "In", "by": "vacancy"}}, "method": {"name": "a search for hops in a learned potential, for the crystal as relaxed in r²SCAN", "program": "UPET 0.3.1, and the DFT code"}, "structure": {"cell": {"a": 4.685, "c": 11.765}, "sites": [["Ba", "2a", 0, 0, 0], ["Au", "2a", 0, 0, 0.3856], ["In", "4b", 0, 0.5, 0.2485], ["Ga", "2a", 0, 0, 0.605]], "relaxed_in": "r²SCAN", "starting_structure": "a guess, made by putting other elements into another crystal's structure, and relaxing or resizing it with learned potentials"}, "ground_state": {"method": "r²SCAN", "program": "dft", "energy_above_hull_meV_per_atom": 0, "magnetic_order": "none"}, "notes_on_the_results": {"notes": ["No barrier is given for In by vacancies, since the lowest path that was found between In's own sites needs a hop of 3.31 Å, while Ga's lie 2.89 Å from them, so that a cycle of jumps through those, which isn't tried, may be lower. So DFT had no sound path to calculate. The search ran in the learned potential PET-MAD, in a supercell of 45 atoms that repeats every 11.5 Å, with the crystal's lattice held. The vacancy and its saddles were then relaxed again in a cell of 270 atoms (19.9 Å), whose energies are given. Energies are counted from the vacancy's lowest form. The hops are one of 3.31 Å along ⟨110⟩, with its saddle at 0.85 eV; one of 4.68 Å along a, at 2.64 eV; another of 4.68 Å along a, at 2.73 eV; one of 5.88 Å along c, at 3.33 eV. As the potential relaxes them, without DFT, the hops that it followed to a saddle cross the crystal in the ab plane at 0.85 eV, which fails a check and may be far off. That figure doesn't count as a value. Every barrier, place, length and energy here, but the perfect crystal's, comes from structures that the learned potential relaxed and DFT didn't. Within one search, any second potential only recalculates the energies, with no atom moved, and its figures aren't given here."]}, "run_times": {"this_calculation": ["The learned potential PET-MAD, relaxations and nudged elastic bands for a vacancy's hops, then single points of the smaller cell in PET-OMat (44 atoms, at least 4 paths, minima and saddles relaxed again with 269 atoms): 1.7 min on 16 vCPUs (AMD EPYC)."]}}